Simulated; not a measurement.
{"material": "amorphous Si₃₆La₃₂Sc₂₂Ta₁₀ oxide", "family": "silicate, aluminate and oxynitride glasses", "design": {"Al": 0, "Mg": 0, "Sr": 0, "La": 32, "Y": 0, "Sc": 22, "Ta": 10, "Ti": 0, "nitrogen": 0}, "nominal_atomic_percent": {"Si": 12.95, "La": 11.51, "Sc": 7.91, "Ta": 3.6, "O": 64.03}, "method": "One small cell of this glass, which a learned potential quenched from the melt. r²SCAN in the DFT code relaxed the atoms without spin, in a cell whose volume the potential had set, and HSE06 was run on the result. A gap lies between a cell's highest filled and lowest empty levels at Γ, so tail and defect states count. The formation energy is from the elements' crystals and O₂ and N₂ molecules, with no correction. The quench is many orders of magnitude faster than any real melt's, and the glass has no hydrogen or pores, so a deposited film may be denser or lighter. This composition may crystallise or unmix when it is really melted.", "check_against_measurements": "None of these values has been checked against measurements.", "atoms_in_the_cell": {"La": 9, "O": 50, "Sc": 6, "Si": 10, "Ta": 3}, "shows_crystalline_order": false, "formation_energy_ev_per_atom": -3.378, "r2scan_gap_ev": 4.456, "hse06_gap_ev": 5.677, "relaxation": {"converged": true, "steps": 17, "energy_change_ev": -0.33, "largest_force_left_ev_per_angstrom": 0.033}, "structure_from_the_learned_potential": {"cubic_cell_side_angstrom": 10.298, "positions_angstrom": {"La": [[10.144, 8.274, 6.184], [5.789, 1.772, 9.707], [8.591, 9.682, 1.789], [3.558, 2.956, 3.812], [2.812, 9.036, 4.49], [8.745, 5.988, 0.061], [2.262, 0.504, 0.926], [1.966, 5.512, 7.663], [7.507, 3.069, 2.919]], "O": [[6.802, 0.429, 5.829], [4.594, 0.496, 0.799], [10.048, 4.208, 6.975], [6.352, 8.558, 1.787], [7.208, 4.745, 1.155], [6.761, 7.128, 9.497], [1.668, 4.866, 4.868], [1.319, 2.328, 4.115], [2.84, 2.497, 6.351], [8.931, 1.885, 1.143], [5.262, 3.274, 1.827], [5.464, 4.273, 9.637], [6.659, 5.961, 3.608], [5.494, 2.298, 7.247], [5.403, 7.589, 6.911], [6.758, 0.77, 2.62], [1.032, 7.379, 4.195], [7.469, 0.109, 10.037], [8.783, 3.121, 9.087], [0.075, 3.998, 0.648], [8.249, 7.685, 4.744], [0.668, 0.025, 5.323], [9.079, 8.465, 9.981], [3.497, 6.495, 3.917], [5.538, 9.649, 8.47], [9.042, 5.023, 4.046], [0.734, 1.672, 9.672], [1.307, 8.322, 0.252], [7.623, 5.121, 7.893], [5.233, 8.833, 4.156], [2.403, 3.059, 1.587], [4.673, 5.886, 1.311], [0.483, 9.573, 8.164], [7.915, 2.778, 6.558], [2.955, 9.789, 9.044], [0.474, 0.133, 2.722], [1.658, 5.573, 2.247], [9.232, 1.905, 4.237], [8.055, 8.744, 7.299], [0.193, 6.974, 8.471], [2.161, 5.234, 10.103], [3.683, 0.654, 3.27], [8.766, 7.021, 2.209], [2.437, 7.643, 6.778], [4.14, 4.574, 7.357], [3.631, 8.491, 1.974], [3.836, 7.053, 9.022], [3.481, 2.192, 8.768], [5.931, 2.742, 4.717], [3.386, 10.043, 6.539]], "Sc": [[2.993, 7.067, 0.586], [6.638, 8.746, 5.696], [5.195, 7.085, 2.901], [5.653, 5.833, 8.242], [10.272, 3.71, 4.979], [2.059, 0.825, 7.799]], "Si": [[1.652, 4.368, 1.074], [8.229, 6.427, 3.636], [9.805, 2.542, 10.274], [0.327, 1.045, 4.076], [3.972, 2.948, 7.405], [6.56, 1.994, 6.006], [8.571, 3.849, 7.606], [5.585, 4.594, 0.925], [1.931, 6.084, 3.823], [0.295, 8.41, 9.282]], "Ta": [[3.872, 8.626, 7.798], [5.23, 10.0, 2.408], [7.205, 8.878, 8.959]]}}, "structure_relaxed_by_dft": {"cubic_cell_side_angstrom": 10.298, "positions_angstrom": {"La": [[10.151, 8.256, 6.173], [6.316, 1.96, 9.882], [8.684, 9.709, 1.74], [3.631, 2.92, 3.774], [2.737, 9.114, 4.107], [8.802, 6.02, 0.095], [2.46, 0.733, 0.501], [1.966, 5.467, 7.786], [7.456, 3.241, 3.142]], "O": [[6.683, 0.349, 5.851], [4.851, 0.606, 0.622], [9.983, 4.07, 6.924], [6.415, 8.591, 1.701], [7.197, 4.862, 1.192], [6.809, 7.021, 9.418], [1.698, 5.084, 5.291], [1.352, 2.472, 4.097], [3.109, 2.235, 6.106], [8.383, 2.146, 1.156], [5.316, 3.393, 1.929], [5.439, 4.293, 9.684], [6.686, 6.059, 3.593], [5.406, 2.101, 7.493], [5.368, 7.375, 6.738], [6.817, 0.775, 2.705], [1.002, 7.41, 4.162], [7.577, 0.056, 9.931], [8.876, 3.342, 9.216], [10.294, 3.949, 0.975], [8.258, 7.833, 4.666], [0.822, 0.231, 5.476], [9.144, 8.427, 9.962], [3.467, 6.602, 3.885], [5.572, 9.396, 8.312], [9.04, 5.162, 4.089], [0.336, 1.46, 10.21], [1.409, 8.432, 0.141], [7.529, 4.981, 7.725], [5.238, 8.879, 4.028], [2.482, 3.037, 1.439], [4.63, 5.949, 1.299], [0.498, 9.58, 8.082], [7.844, 2.451, 6.954], [3.018, 9.715, 8.732], [0.384, 0.188, 2.918], [1.574, 5.131, 2.747], [9.273, 2.093, 4.389], [8.046, 8.642, 7.246], [0.203, 6.985, 8.429], [1.929, 5.449, 0.148], [3.71, 0.724, 3.045], [8.839, 7.102, 2.196], [2.344, 7.522, 6.762], [4.091, 4.408, 7.368], [3.706, 8.561, 1.832], [3.819, 6.909, 8.905], [2.964, 2.156, 8.591], [5.961, 2.778, 4.966], [3.515, 9.791, 6.225]], "Sc": [[3.072, 7.189, 0.464], [6.563, 8.703, 5.649], [5.201, 7.148, 2.862], [5.664, 5.718, 8.13], [0.061, 3.897, 4.932], [2.141, 0.6, 7.251]], "Si": [[1.588, 4.35, 1.296], [8.245, 6.548, 3.611], [9.61, 2.619, 0.231], [0.342, 1.192, 4.193], [3.896, 2.789, 7.405], [6.478, 1.878, 6.214], [8.552, 3.748, 7.631], [5.587, 4.684, 0.951], [1.944, 6.101, 4.034], [0.336, 8.437, 9.228]], "Ta": [[3.866, 8.446, 7.584], [5.336, 10.054, 2.278], [7.213, 8.799, 8.899]]}}, "run_times": ["a learned potential's quench at 7 K/ps in LAMMPS, 4 melts to a run, 4 runs (400 to 401 atoms): 3,427 to 4,144 s each on 4 vCPUs (AMD EPYC).", "a learned potential's quench of 6 small cells in LAMMPS (78 atoms): 211 s on 4 vCPUs (AMD EPYC).", "r²SCAN relaxation, 6 runs (78 to 80 atoms): 45 to 288 s each on 16 vCPUs (AMD EPYC, Intel Xeon).", "r²SCAN single point, 6 runs (78 to 80 atoms): 8 to 17 s each on 16 vCPUs (Intel Xeon).", "HSE06 single point, 6 runs (78 to 80 atoms): 16 to 48 s each on 16 vCPUs (AMD EPYC, Intel Xeon)."]}